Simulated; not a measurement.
{"material": "R-3m MoB₂(10-14) on Fdd2 Ba₃P₄(010)", "family": "metals on semiconductors and insulators", "design": {"substrate": "Ba3P4", "film": "MoB2", "fit": 1}, "method": "One abrupt interface between two stoichiometric slabs in vacuum, at 0 K, with the film strained to the substrate. Indices are on the axes of each space group's standard setting. Each crystal was relaxed beforehand in r²SCAN+rVV10 in VASP. The learned potential PET-MAD ranked its faces and endings, and with D3 chose the arrangement, and but for magnetic metals and some other magnets set the film's thinning and inner displacements and each slab's far face, which DFT holds as they are. r²SCAN+rVV10 in our DFT code (PAW, 480 eV, dipole correction) relaxed up to 6 Å on each side of the interface, and the same atoms of each slab alone, for up to three pairs of endings. The values are those of the pair with the highest work of separation less the cost of its two cuts, which is the potential's less what the bare slabs gain in DFT. Band edges are those of the unstrained bulk crystals in HSE06, plus any spin–orbit shift from r²SCAN in VASP, lined up by the atoms' potentials in each slab's middle, and followed to the interface along any field there.", "check_against_measurements": {"summary": "The barriers were compared with published measurements on 249 pairs, whatever face was measured and with a pair's two barriers related by its measured gap, and were 0.45 eV off for electrons and 0.53 for holes (root mean square), with the largest misses on wide gaps. Their differences between two substrates under one metal beat predicting none, though for electrons only narrowly without the gaps of over 5 eV, but those between two metals on one substrate didn't: they were 0.44 eV off against 0.38, though 70% of those measured at 0.2 eV or more had the right sign. The works were compared with those of 62 pairs, mostly from liquid drops on ceramics or glass and then raised by 28% (the median by which the solid metals' calculated surface energies exceed their liquids' measured surface tensions), and were 0.76 J/m² too high on average, most of all on nitrides, SiC and diamond, and their differences were worse than predicting none (1.04 against 0.54 J/m²). The dipole is unchecked. Where two metals' barriers were calculated to differ by 0.65 eV or more, the measured difference was typically a third of that, so a ranking of metals is the calculation's, and may not hold in real contacts. The 25 electron barriers that were calculated at 0.6 eV or less, with 1.5 eV or more for holes, were 0.5 eV too low on average. About a fifth of the library was added after this comparison: most of its magnets, ordered alloys and semimetals, every crystal of over 24 atoms, and those with Pr, Nd or a noble gas. Eleven electron barriers with those metals, seven of them Cr's, were then 0.77 eV off, or 0.43 without Cr on BN, which was 2.2 eV too low. Three more were stopped unfinished.", "properties": {"electron barrier": {"bar": "missed, with an error in a change of substrate of 0.63 eV, against a bar of 0.40 and 1.31 for predicting no change", "least_change_taken_as_resolved": "0.65 eV"}, "hole barrier": {"bar": "missed, with an error in a change of substrate of 0.80 eV, against a bar of 0.40 and 1.71 for predicting no change", "least_change_taken_as_resolved": "0.8 eV"}}, "failed": {"a barrier's change between two metals on one substrate": "an error of 0.44 eV, against a bar of 0.40 and 0.38 for predicting no change", "work of separation": "an error in a change of 1.04 J/m², against a bar of 0.45 and 0.54 for predicting no change"}}, "known_limit": "Against measurements of liquid metals on crystals with a gap, this method's works of separation did worse than predicting no change. They are those of ideal, clean faces, and can be many times the measured ones, above all on diamond, SiC and nitrides. Our DFT code often warns that a k-mesh, which is shifted off Γ, lacks the crystal's symmetry. For 107 bulk crystals with that warning, the HSE06 gaps were within 0.1 eV of VASP's. Its effect on the slabs is untested.", "warnings": ["Nothing tests how far the two crystals would react in time, or whether this interface could be grown. Other faces, endings or oxygen contents can give very different values."], "substrate": {"formula": "Ba3P4", "space_group": "Fdd2", "lattice_lengths_A": [14.824, 18.217, 6.184], "face": "(010)", "cells_in_the_ending": 1, "outer_planes_before_relaxing": "BaP, BaP₂ at 1.5 Å, BaP at 2.9 Å", "on_the_relaxed_bare_face": "each element's outermost atom lies at a depth of 0.0 Å for Ba and 0.1 Å for P", "hse06_gap_eV": 1.07, "r2scan_rvv10_gap_without_spin_orbit_coupling_eV": 0.64, "spin_orbit_coupling_included": true, "bare_ionisation_energy_eV": 3.36, "bare_electron_affinity_eV": 2.29}, "film": {"formula": "MoB2", "space_group": "R-3m", "lattice_lengths_A": [3.009, 3.009, 20.905], "face": "(10-14)", "cells_in_the_ending": 1, "outer_planes_before_relaxing": "MoB₂, MoB₂ at 1.0 Å, MoB₂ at 2.4 Å", "on_the_relaxed_bare_face": "each element's outermost atom lies at a depth of 0.0 Å for B and 0.1 Å for Mo", "note": "The lattice lengths are the unstrained crystal's, and the bare levels the strained film's.", "bare_work_function_eV": 4.81}, "fit": "2 cells of MoB₂(10-14) on 1 of Ba₃P₄(010), with [1-210] along [001], in 45.8 Å² and 95 atoms; the film is strained by +2.7% and −4.8% in the plane and +0.7% along its normal", "values": {"electron_barrier_eV": 0.26, "hole_barrier_eV": 0.81, "work_of_separation_J_per_m2": 1.62, "shortest_distance_across_A": 1.98, "interface_dipole_eV": 2.26}, "standard_errors": {}, "definitions": {"electron_barrier_eV": "The substrate's conduction edge less the Fermi level.", "hole_barrier_eV": "The Fermi level less the substrate's valence edge.", "work_of_separation_J_per_m2": "The energy to part the interface into two relaxed slabs, with the film still strained.", "shortest_distance_across_A": "The shortest distance between an atom of the substrate and one of the film.", "interface_dipole_eV": "How far joining raises the film's levels against the substrate's, from where a common vacuum level puts them."}, "search": ["the learned potential PET-MAD, with D3's dispersion, relaxed 32 placings, and has a work of separation of 1.68 J/m² for this one", "Ba₃P₄ ends, before relaxing and in one cell of its face, in BaP, BaP₂ at 1.5 Å, BaP at 2.9 Å", "MoB₂ ends, before relaxing and in one cell of its face, in MoB₂, MoB₂ at 1.0 Å, MoB₂ at 2.4 Å"], "other_endings": [], "bonding": "shortest distance across 1.98 Å (B–P, the film's atom first); contacts within 1.17 times their covalent radii and 0.7 Å of both atoms' shortest: B–P 2.2 per nm² at 1.98 Å, Mo–P 4.4 per nm² at 2.52–2.94 Å, B–Ba 8.7 per nm² at 2.93–3.35 Å, Mo–Ba 4.4 per nm² at 3.27–3.62 Å", "structure": {"cell_A": [[6.184, 0.0, 0.0], [-3.092, 7.412, 0.0], [0.0, 0.0, 48.0]], "symbols": "Ba P P Ba P P Ba Ba P P Ba P P Ba Ba P P Ba P P Ba Ba P P Ba P P Ba Ba P P Ba P P Ba B Mo B B Mo B B Mo B B Mo B B Mo B B Mo B B Mo B B Mo B B Mo B B Mo B B Mo B B Mo B B Mo B B Mo B B Mo B B Mo B B Mo B B Mo B B Mo B B Mo B", "substrate_atoms": 35, "positions_from_the_learned_potential_A": [[1.75, 3.88, 7.43], [-1.36, 5.07, 7.5], [-0.04, 6.25, 8.83], [3.13, 7.27, 9.06], [3.07, 1.13, 8.78], [1.71, 2.29, 10.18], [-1.42, 3.57, 10.38], [0.05, 7.35, 11.93], [3.23, 5.96, 12.03], [-1.58, 4.86, 13.38], [1.55, 3.71, 13.44], [4.6, 2.55, 13.5], [3.22, 1.43, 14.83], [0.05, 0.08, 14.92], [-1.49, 3.78, 16.52], [1.68, 5.14, 16.6], [3.05, 6.26, 17.94], [3.1, 0.0, 17.99], [-0.04, 1.15, 18.05], [4.77, 2.27, 19.39], [1.6, 3.63, 19.47], [-3.04, 7.33, 21.07], [0.13, 5.98, 21.16], [1.51, 4.86, 22.49], [-1.54, 3.71, 22.55], [1.51, 2.55, 22.6], [0.14, 1.44, 23.97], [3.18, 0.11, 24.01], [1.51, 3.75, 25.61], [-1.47, 5.22, 25.49], [-0.09, 6.09, 27.02], [6.1, 0.04, 26.98], [3.16, 0.88, 27.4], [1.61, 2.02, 28.52], [4.15, 3.99, 28.41], [0.67, 5.84, 40.39], [5.31, 0.06, 40.52], [0.67, 1.72, 40.57], [-0.88, 2.2, 40.0], [3.76, 3.78, 39.56], [-0.88, 5.45, 39.71], [-0.88, 6.79, 38.32], [0.67, 1.06, 38.29], [-0.88, 2.78, 38.21], [3.76, 3.12, 37.41], [-0.88, 4.85, 37.29], [-2.42, 6.57, 37.25], [0.67, 0.46, 35.99], [-0.88, 2.18, 35.93], [0.67, 3.91, 35.86], [-0.88, 4.24, 35.06], [-2.43, 5.97, 34.97], [5.3, 0.27, 34.91], [5.3, 1.58, 33.65], [0.67, 3.29, 33.62], [-0.88, 5.03, 33.51], [3.76, 5.37, 32.7], [2.2, 7.08, 32.6], [3.75, 1.36, 32.55], [0.67, 2.7, 31.31], [-0.87, 4.36, 31.38], [0.67, 5.98, 30.93], [-0.88, 6.41, 30.34], [3.73, 0.68, 30.26], [-0.87, 2.33, 30.53], [-2.42, 5.84, 40.39], [2.21, 0.06, 40.52], [3.76, 1.72, 40.57], [2.21, 2.2, 40.0], [0.67, 3.78, 39.56], [2.21, 5.45, 39.71], [2.21, 6.79, 38.32], [3.76, 1.06, 38.29], [2.21, 2.78, 38.21], [0.67, 3.12, 37.41], [2.21, 4.85, 37.29], [0.67, 6.57, 37.25], [3.76, 0.46, 35.99], [2.21, 2.18, 35.93], [3.76, 3.91, 35.86], [2.21, 4.24, 35.06], [0.67, 5.97, 34.97], [2.21, 0.27, 34.91], [2.21, 1.57, 33.65], [3.75, 3.28, 33.61], [2.21, 5.03, 33.51], [0.67, 5.38, 32.71], [-0.88, 7.08, 32.59], [0.67, 1.36, 32.58], [3.75, 2.66, 31.24], [2.21, 4.38, 31.37], [-2.42, 5.95, 30.92], [2.22, 6.42, 30.3], [0.69, 0.69, 30.39], [2.19, 2.43, 30.35]], "relaxed_positions_A": [[1.75, 3.88, 7.43], [-1.36, 5.07, 7.5], [-0.04, 6.25, 8.83], [3.13, 7.27, 9.06], [3.07, 1.13, 8.78], [1.71, 2.29, 10.18], [-1.42, 3.57, 10.38], [0.05, 7.35, 11.93], [3.23, 5.96, 12.03], [-1.58, 4.86, 13.38], [1.55, 3.71, 13.44], [4.6, 2.55, 13.5], [3.22, 1.43, 14.83], [0.05, 0.08, 14.92], [-1.49, 3.78, 16.52], [1.68, 5.14, 16.6], [3.05, 6.26, 17.94], [3.1, 0.0, 17.99], [-0.04, 1.15, 18.05], [4.77, 2.27, 19.39], [1.6, 3.63, 19.47], [-3.04, 7.33, 21.07], [0.13, 5.98, 21.16], [1.51, 4.86, 22.49], [-1.54, 3.71, 22.55], [1.51, 2.55, 22.6], [0.14, 1.43, 23.95], [3.16, 0.11, 24.04], [1.48, 3.77, 25.61], [-1.47, 5.22, 25.48], [-0.16, 6.11, 27.07], [6.05, -0.0, 27.0], [3.11, 0.92, 27.45], [1.5, 2.11, 28.5], [4.18, 3.89, 28.37], [0.67, 5.82, 40.41], [5.31, 0.04, 40.53], [0.67, 1.7, 40.59], [-0.88, 2.17, 40.02], [3.76, 3.76, 39.58], [-0.88, 5.42, 39.73], [-0.88, 6.76, 38.34], [0.67, 1.04, 38.31], [-0.88, 2.76, 38.23], [3.76, 3.1, 37.43], [-0.88, 4.83, 37.31], [-2.42, 6.54, 37.27], [0.67, 0.44, 36.01], [-0.88, 2.16, 35.95], [0.67, 3.88, 35.87], [-0.88, 4.24, 35.09], [-2.42, 5.95, 34.97], [5.31, 0.25, 34.92], [5.3, 1.54, 33.65], [0.68, 3.26, 33.64], [-0.87, 4.98, 33.51], [3.76, 5.35, 32.7], [2.2, 7.04, 32.62], [3.76, 1.34, 32.57], [0.68, 2.66, 31.31], [-0.86, 4.34, 31.4], [0.67, 5.91, 30.85], [-0.88, 6.37, 30.32], [3.75, 0.66, 30.31], [-0.87, 2.31, 30.56], [-2.42, 5.82, 40.41], [2.22, 0.04, 40.53], [3.76, 1.7, 40.59], [2.21, 2.17, 40.02], [0.67, 3.76, 39.58], [2.22, 5.42, 39.73], [2.21, 6.76, 38.34], [3.76, 1.04, 38.31], [2.21, 2.76, 38.23], [0.67, 3.1, 37.43], [2.22, 4.83, 37.31], [0.67, 6.54, 37.27], [3.76, 0.44, 36.01], [2.21, 2.16, 35.95], [3.76, 3.88, 35.87], [2.21, 4.24, 35.09], [0.67, 5.95, 34.98], [2.23, 0.24, 34.93], [2.21, 1.54, 33.66], [3.75, 3.26, 33.63], [2.22, 4.98, 33.51], [0.67, 5.36, 32.7], [-0.87, 7.04, 32.62], [0.68, 1.32, 32.6], [3.73, 2.65, 31.23], [2.21, 4.37, 31.37], [-2.42, 5.92, 30.89], [2.22, 6.39, 30.28], [0.69, 0.68, 30.41], [2.18, 2.4, 30.33]], "largest_force_eV_per_A": 0.051}, "run_times": ["structure search with the learned potential PET-MAD and D3 (95 atoms): 160 s on 16 vCPUs (AMD EPYC).", "r²SCAN+rVV10 potentials and edges of a bulk crystal in our DFT code (14 atoms): 18 s on 16 vCPUs (Intel Xeon).", "HSE06 band edges of a bulk crystal in our DFT code (14 atoms): 19 s on 16 vCPUs (AMD EPYC).", "r²SCAN+rVV10 relaxation of a slab in our DFT code, 3 runs (35 to 95 atoms): 45 to 410 s each on 16 vCPUs (Intel Xeon).", "r²SCAN+rVV10 single point of a slab in our DFT code, 3 runs (35 to 95 atoms): 38 to 248 s each on 16 vCPUs (Intel Xeon)."]}